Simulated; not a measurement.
{"material": "C2/c Y₂SiO₅(11-1) on Fm-3m Li₃Sb(111)", "family": "junctions of semiconductors and insulators", "design": {"substrate": "Li3Sb", "film": "Y2SiO5", "fit": 1}, "method": "One abrupt interface between two stoichiometric slabs in vacuum, at 0 K, with the film strained to the substrate. Indices are on the axes of each space group's standard setting. Each crystal was relaxed beforehand in r²SCAN+rVV10 in VASP. The learned potential PET-MAD ranked its faces and endings, and with D3 chose the arrangement, and but for magnetic metals and some other magnets set the film's thinning and inner displacements and each slab's far face, which DFT holds as they are. r²SCAN+rVV10 in our DFT code (PAW, 480 eV, dipole correction) relaxed up to 6 Å on each side of the interface, and the same atoms of each slab alone, for up to three pairs of endings. The values are those of the pair with the highest work of separation less the cost of its two cuts, which is the potential's less what the bare slabs gain in DFT. Band edges are those of the unstrained bulk crystals in HSE06, plus any spin–orbit shift from r²SCAN in VASP, lined up by the atoms' potentials in each slab's middle, and followed to the interface along any field there.", "check_against_measurements": {"summary": "The valence offsets were compared with published measurements on 103 pairs, whatever face was measured, and the conduction offsets on 40, many of them derived from measured gaps. They were 0.91 and 0.93 eV off (root mean square). Half of the valence offsets were within 0.38 eV, but 19 missed by over 1 eV, and the worst by 3.9 eV. Sorted afterwards, those with a face that is said to be made neutral by a partly filled plane, or with a warning of a field, did no better than predicting no change, and those with a gap of over 6 eV were about 1.2 eV off. The work and the dipole are unchecked. About a fifth of the library was added after this comparison: most of its magnets, ordered alloys and semimetals, every crystal of over 24 atoms, and those with Pr, Nd or a noble gas.", "properties": {"valence offset": {"bar": "missed, with a mean error in a change of 0.92 eV, against a bar of 0.35 and 1.76 for predicting no change", "least_change_taken_as_resolved": "0.95 eV"}, "conduction offset": {"bar": "missed, with a mean error in a change of 0.70 eV, against a bar of 0.35 and 1.42 for predicting no change", "least_change_taken_as_resolved": "0.95 eV"}}}, "known_limit": "Our DFT code often warns that a k-mesh, which is shifted off Γ, lacks the crystal's symmetry. For 107 bulk crystals with that warning, the HSE06 gaps were within 0.1 eV of VASP's. Its effect on the slabs is untested.", "warnings": ["Only those faces of Y₂SiO₅ that have small cells were tried, so it may have one of lower energy.", "Nothing tests how far the two crystals would react in time, or whether this interface could be grown. Other faces, endings or oxygen contents can give very different values."], "caution": "Some of these results are doubtful; see the notes after them.", "substrate": {"formula": "Li3Sb", "space_group": "Fm-3m", "lattice_lengths_A": [6.526, 6.526, 6.526], "face": "(111)", "cells_in_the_ending": 2, "outer_planes_before_relaxing": "Li, Li₂ at 0.9 Å, Sb₂ at 1.9 Å, Li₂ at 2.8 Å", "on_the_relaxed_bare_face": "each element's outermost atom lies at a depth of 0.0 Å for Li and 1.2 Å for Sb", "hse06_gap_eV": 1.03, "r2scan_rvv10_gap_without_spin_orbit_coupling_eV": 1.08, "spin_orbit_coupling_included": true, "bare_ionisation_energy_eV": 3.14, "bare_electron_affinity_eV": 2.12}, "film": {"formula": "Y2SiO5", "space_group": "C2/c", "lattice_lengths_A": [14.412, 6.704, 10.377], "face": "(11-1)", "cells_in_the_ending": 1, "outer_planes_before_relaxing": "YO₂, YSiO₃ at 0.9 Å, Y₂O at 1.6 Å, O₂ at 2.1 Å (the cut goes through a plane of YO₃, and leaves it partly filled, with YO₂)", "on_the_relaxed_bare_face": "each element's outermost atom lies at a depth of 0.0 Å for O, 0.3 Å for Y and 1.1 Å for Si", "note": "The lattice lengths are the unstrained crystal's, and the bare levels the strained film's.", "hse06_gap_eV": 6.56, "r2scan_rvv10_gap_without_spin_orbit_coupling_eV": 5.42, "spin_orbit_coupling_included": true, "bare_ionisation_energy_eV": 6.91, "bare_electron_affinity_eV": 0.35}, "fit": "1 cell of Y₂SiO₅(11-1) on 4 of Li₃Sb(111), with [1-10] along [11-2], in 73.8 Å² and 224 atoms; the film is strained by +0.6% and −3.4% in the plane and +0.6% along its normal", "values": {"valence_offset_eV": -4.92, "conduction_offset_eV": 0.61, "work_of_separation_J_per_m2": 1.22, "shortest_distance_across_A": 1.88, "interface_dipole_eV": -1.16, "alignment": "straddling (type I), with the lower conduction edge in Li₃Sb and the higher valence edge in Li₃Sb"}, "standard_errors": {}, "definitions": {"valence_offset_eV": "The film's valence edge less the substrate's.", "conduction_offset_eV": "The film's conduction edge less the substrate's.", "work_of_separation_J_per_m2": "The energy to part the interface into two relaxed slabs, with the film still strained.", "shortest_distance_across_A": "The shortest distance between an atom of the substrate and one of the film.", "interface_dipole_eV": "How far joining raises the film's levels against the substrate's, from where a common vacuum level puts them."}, "search": ["the learned potential PET-MAD, with D3's dispersion, relaxed 32 placings, and has a work of separation of 1.40 J/m² for this one", "Li₃Sb(111) is made neutral by a partly filled outer plane, and ends, before relaxing and in 2 cells of its face, in Li, Li₂ at 0.9 Å, Sb₂ at 1.9 Å, Li₂ at 2.8 Å", "Y₂SiO₅ ends, before relaxing and in one cell of its face, in YO₂, YSiO₃ at 0.9 Å, Y₂O at 1.6 Å, O₂ at 2.1 Å (the cut goes through a plane of YO₃, and leaves it partly filled, with YO₂)"], "other_endings": [], "bonding": "shortest distance across 1.88 Å (O–Li, the film's atom first); contacts within 1.17 times their covalent radii and 0.7 Å of both atoms' shortest: O–Li 8.1 per nm² at 1.88–2.05 Å, Y–Sb 4.1 per nm² at 3.07–3.39 Å, Y–Li 4.1 per nm² at 3.13–3.69 Å", "structure": {"cell_A": [[-6.922, -3.996, 0.0], [4.614, -7.992, 0.0], [0.0, 0.0, 60.48]], "symbols": "Li Li Li Sb Sb Li Li Li Li Li Li Sb Sb Li Li Li Li Li Li Sb Sb Li Li Li Li Li Li Sb Sb Li Li Li Li Li Li Sb Sb Li Li Li Li Li Li Sb Sb Li Li Li Li Li Li Sb Sb Li Li Li Li Li Li Sb Sb Li Li Li Li Li Li Sb Sb Li Li Li Li Li Li Sb Sb Li Li Li Li Li Li Sb Sb Li Li Li Li Li Li Sb Sb Li Li Li O O Y O O Y O Si O Y Y O O O Si O O Si O O O Y Y O Si O Y O O Y O O O O Y O O Y O Si O Y Y O O O Si O O Si O O O Y Y O Si O Y O O Y O O O O Y O O Y O Si O Y Y O O O Si O O Si O O O Y Y O Si O Y O O Y O O O O Y O O Y O Si O Y Y O O O Si O O Si O O O Y Y O Si O Y O O Y O O", "substrate_atoms": 96, "positions_from_the_learned_potential_A": [[2.29, -4.01, 7.93], [-4.47, -2.59, 8.35], [-0.17, -2.77, 8.46], [0.05, -5.3, 9.34], [-4.69, -5.37, 9.08], [-4.6, -7.99, 10.37], [-2.35, -4.03, 9.97], [-2.2, -6.62, 11.22], [-0.09, -2.72, 11.17], [0.02, -5.32, 12.13], [-4.63, -5.34, 12.03], [2.31, -4.0, 13.04], [-2.31, -4.0, 13.04], [-2.31, -6.66, 13.98], [0.0, -2.66, 13.98], [-2.31, -1.33, 14.92], [-4.61, -5.33, 14.92], [2.31, -4.0, 15.86], [-2.31, -4.0, 15.86], [-2.31, -6.66, 16.8], [0.0, -2.66, 16.8], [-2.31, -1.33, 17.75], [-4.61, -5.33, 17.75], [2.31, -4.0, 18.69], [-2.31, -4.0, 18.69], [-2.31, -6.66, 19.63], [0.0, -2.66, 19.63], [-2.31, -1.33, 20.57], [-4.61, -5.33, 20.57], [2.31, -4.0, 21.51], [-2.31, -4.0, 21.51], [-4.61, -2.66, 22.46], [0.0, -2.66, 22.46], [-2.31, -1.33, 23.4], [-4.61, -5.33, 23.4], [2.27, -3.97, 24.29], [-2.34, -4.01, 24.27], [-0.13, -10.6, 25.27], [-0.01, -2.67, 25.21], [-2.26, -1.38, 25.92], [-4.55, -5.38, 26.19], [2.25, -4.05, 27.18], [-2.41, -3.97, 27.03], [-4.58, -2.7, 28.02], [-0.19, -2.79, 27.98], [2.2, -9.32, 28.46], [-4.99, -5.41, 29.05], [-1.95, -4.34, 29.76], [-0.01, -0.01, 7.93], [-2.16, -6.58, 8.35], [2.13, -6.77, 8.46], [-2.26, -1.31, 9.34], [-2.38, -9.37, 9.08], [-6.91, -3.99, 10.37], [-0.04, -8.02, 9.97], [-4.51, -2.62, 11.22], [2.21, -6.72, 11.17], [-2.28, -1.32, 12.13], [-2.32, -9.34, 12.03], [-0.0, -0.0, 13.04], [0.0, -7.99, 13.04], [-4.61, -2.66, 13.98], [2.31, -6.66, 13.98], [0.0, -5.33, 14.92], [-2.31, -9.32, 14.92], [-0.0, -0.0, 15.86], [0.0, -7.99, 15.86], [-4.61, -2.66, 16.8], [2.31, -6.66, 16.8], [0.0, -5.33, 17.75], [-2.31, -9.32, 17.75], [0.0, 0.0, 18.69], [0.0, -7.99, 18.69], [-4.61, -2.66, 19.63], [2.31, -6.66, 19.63], [0.0, -5.33, 20.57], [-2.31, -9.32, 20.57], [0.0, 0.0, 21.51], [0.0, -7.99, 21.51], [-2.31, -6.66, 22.46], [2.31, -6.66, 22.46], [0.0, -5.33, 23.4], [-2.31, -9.32, 23.4], [-0.0, -0.05, 24.25], [0.07, -7.95, 24.33], [-2.32, -6.81, 25.27], [2.47, -6.57, 25.38], [-0.22, -5.24, 26.12], [-2.21, -9.25, 27.33], [-6.88, -4.07, 27.07], [0.13, -7.92, 27.19], [-2.39, -6.53, 28.03], [2.63, -6.73, 28.25], [0.34, -5.54, 28.87], [-3.75, -8.24, 30.11], [-1.06, -7.31, 30.17], [-0.67, -3.66, 52.55], [-2.86, -10.46, 52.33], [-0.09, -5.66, 52.2], [-5.54, -4.25, 51.33], [-0.96, -1.14, 51.73], [1.1, -2.46, 51.64], [-0.61, -7.76, 51.69], [4.43, -7.74, 51.45], [1.55, -4.74, 51.28], [-2.02, -2.87, 50.92], [-3.21, -8.94, 50.82], [-3.58, -6.61, 50.83], [-1.26, -5.28, 50.4], [0.79, -9.72, 50.4], [-0.01, -8.32, 50.29], [4.14, -7.18, 49.91], [0.05, -2.89, 49.78], [-2.74, -5.68, 49.8], [-3.33, -4.2, 49.53], [-1.33, -8.78, 49.39], [0.89, -7.21, 49.49], [0.56, -5.05, 48.93], [-5.22, -3.09, 49.03], [2.73, -5.06, 48.73], [0.02, -2.17, 48.3], [-2.52, -6.32, 48.32], [2.81, -7.27, 48.12], [-5.64, -5.21, 48.11], [-1.43, -1.48, 48.17], [-2.49, -8.37, 47.47], [-0.05, -3.49, 47.35], [-2.23, -10.56, 47.22], [-4.11, -3.01, 47.01], [0.62, -6.05, 46.84], [-3.8, -5.21, 46.77], [2.02, -8.08, 46.08], [-0.66, -8.35, 46.15], [-2.22, -2.27, 46.16], [-3.93, -7.32, 46.04], [0.57, -7.36, 45.88], [-2.15, -4.44, 45.53], [-1.07, -10.47, 45.33], [0.04, -4.48, 45.26], [-0.26, -2.25, 44.97], [-4.93, -4.78, 44.83], [-2.89, -9.27, 44.67], [-3.61, -7.83, 44.53], [0.53, -6.72, 44.37], [-3.57, -2.3, 44.26], [0.57, -1.19, 44.1], [-2.45, -11.73, 43.96], [1.9, -4.24, 43.8], [-2.77, -6.77, 43.66], [-3.08, -4.54, 43.36], [2.66, -6.54, 43.3], [-0.89, -4.58, 43.09], [1.01, -9.65, 42.75], [0.9, -1.7, 42.59], [-0.82, -6.75, 42.47], [2.24, -8.66, 42.48], [-0.43, -8.93, 42.54], [0.78, -3.81, 41.86], [-3.65, -2.97, 41.78], [1.08, -6.01, 41.62], [-3.14, -10.44, 41.38], [-3.02, -5.49, 41.22], [-0.52, -0.65, 41.15], [-1.62, -7.51, 40.46], [-4.3, -7.79, 40.52], [-1.24, -9.7, 40.54], [-0.64, -2.76, 40.41], [-3.06, -6.8, 40.25], [-5.78, -3.87, 39.91], [2.21, -5.91, 39.7], [-3.6, -3.92, 39.64], [0.72, -9.68, 39.35], [2.96, -8.21, 39.21], [0.39, -4.72, 39.04], [-0.32, -3.27, 38.9], [-3.11, -6.15, 38.74], [-2.59, -9.73, 38.63], [1.55, -8.62, 38.48], [0.84, -7.17, 38.33], [-1.74, -3.68, 38.17], [0.51, -2.21, 38.03], [-6.71, -3.98, 37.74], [-0.98, -5.98, 37.67], [-4.53, -4.02, 37.46], [-2.63, -9.08, 37.12], [1.87, -9.13, 36.97], [-4.45, -6.18, 36.84], [-1.39, -8.1, 36.86], [-4.07, -8.37, 36.92], [-2.86, -3.24, 36.23], [-2.68, -10.4, 36.16], [-2.55, -5.45, 35.99], [0.16, -5.94, 35.73], [0.34, -0.97, 35.6], [0.45, -8.12, 35.53], [-5.19, -6.93, 34.69], [-0.98, -3.3, 34.95], [2.06, -5.18, 34.93], [0.59, -10.14, 34.65], [0.22, -2.29, 34.67], [2.18, -7.36, 34.29], [-1.42, -5.4, 34.08], [-2.54, -11.36, 34.01], [-2.96, -9.16, 33.64], [-0.61, -7.83, 33.47], [-3.25, -4.22, 33.33], [-3.86, -2.73, 33.14], [0.12, -1.63, 33.17], [0.68, -5.27, 33.09], [-2.06, -8.16, 32.74], [-2.7, -6.68, 32.67], [-0.76, -11.0, 32.59], [1.59, -9.73, 32.14], [1.37, -7.47, 32.25], [-4.66, -5.77, 32.39], [3.49, -7.6, 31.76], [0.48, -4.7, 31.56], [-1.89, -8.67, 31.2], [-0.86, -1.78, 31.15], [1.74, -3.73, 31.26], [-0.97, -3.97, 31.44], [-1.74, -10.83, 30.54], [0.37, -6.1, 30.72], [-5.76, -4.96, 30.69]], "relaxed_positions_A": [[2.29, -4.01, 7.93], [-4.47, -2.59, 8.35], [-0.17, -2.77, 8.46], [0.05, -5.3, 9.34], [-4.69, -5.37, 9.08], [-4.6, -7.99, 10.37], [-2.35, -4.03, 9.97], [-2.2, -6.62, 11.22], [-0.09, -2.72, 11.17], [0.02, -5.32, 12.13], [-4.63, -5.34, 12.03], [2.31, -4.0, 13.04], [-2.31, -4.0, 13.04], [-2.31, -6.66, 13.98], [0.0, -2.66, 13.98], [-2.31, -1.33, 14.92], [-4.61, -5.33, 14.92], [2.31, -4.0, 15.86], [-2.31, -4.0, 15.86], [-2.31, -6.66, 16.8], [0.0, -2.66, 16.8], [-2.31, -1.33, 17.75], [-4.61, -5.33, 17.75], [2.31, -4.0, 18.69], [-2.31, -4.0, 18.69], [-2.31, -6.66, 19.63], [0.0, -2.66, 19.63], [-2.31, -1.33, 20.57], [-4.61, -5.33, 20.57], [2.31, -4.0, 21.51], [-2.31, -4.0, 21.51], [-4.61, -2.66, 22.46], [0.0, -2.66, 22.46], [-2.31, -1.33, 23.4], [-4.61, -5.33, 23.4], [2.26, -3.99, 24.35], [-2.35, -4.02, 24.31], [-0.14, -10.6, 25.29], [-0.01, -2.67, 25.23], [-2.3, -1.43, 25.91], [-4.54, -5.36, 26.14], [2.24, -4.02, 27.22], [-2.4, -4.0, 27.08], [-4.56, -2.67, 28.09], [-0.16, -2.82, 28.05], [2.25, -9.33, 28.49], [-4.98, -5.36, 29.07], [-1.98, -4.33, 29.83], [-0.01, -0.01, 7.93], [-2.16, -6.58, 8.35], [2.13, -6.77, 8.46], [-2.26, -1.31, 9.34], [-2.38, -9.37, 9.08], [-6.91, -3.99, 10.37], [-0.04, -8.02, 9.97], [-4.51, -2.62, 11.22], [2.21, -6.72, 11.17], [-2.28, -1.32, 12.13], [-2.32, -9.34, 12.03], [0.0, 0.0, 13.04], [0.0, -7.99, 13.04], [-4.61, -2.66, 13.98], [2.31, -6.66, 13.98], [0.0, -5.33, 14.92], [-2.31, -9.32, 14.92], [0.0, 0.0, 15.86], [0.0, -7.99, 15.86], [-4.61, -2.66, 16.8], [2.31, -6.66, 16.8], [0.0, -5.33, 17.75], [-2.31, -9.32, 17.75], [0.0, 0.0, 18.69], [0.0, -7.99, 18.69], [-4.61, -2.66, 19.63], [2.31, -6.66, 19.63], [0.0, -5.33, 20.57], [-2.31, -9.32, 20.57], [0.0, 0.0, 21.51], [0.0, -7.99, 21.51], [-2.31, -6.66, 22.46], [2.31, -6.66, 22.46], [0.0, -5.33, 23.4], [-2.31, -9.32, 23.4], [0.0, -0.05, 24.31], [0.06, -7.95, 24.38], [-2.33, -6.82, 25.3], [2.47, -6.59, 25.4], [-0.19, -5.24, 26.08], [-2.22, -9.26, 27.29], [-6.88, -4.11, 27.14], [0.13, -7.92, 27.25], [-2.43, -6.55, 28.11], [2.62, -6.72, 28.34], [0.3, -5.51, 28.92], [-3.79, -8.2, 30.11], [-1.02, -7.34, 30.18], [-0.65, -3.66, 52.59], [-2.84, -10.45, 52.37], [-0.07, -5.66, 52.24], [-5.52, -4.24, 51.36], [-0.94, -1.14, 51.77], [1.12, -2.45, 51.68], [-0.59, -7.75, 51.73], [4.45, -7.74, 51.49], [1.57, -4.73, 51.32], [-2.0, -2.86, 50.96], [-3.19, -8.93, 50.86], [-3.56, -6.61, 50.87], [-1.24, -5.28, 50.44], [0.81, -9.71, 50.44], [0.01, -8.31, 50.33], [4.16, -7.17, 49.95], [0.07, -2.88, 49.82], [-2.72, -5.67, 49.84], [-3.31, -4.19, 49.57], [-1.31, -8.78, 49.43], [0.91, -7.21, 49.53], [0.58, -5.04, 48.97], [-5.2, -3.08, 49.07], [2.75, -5.06, 48.77], [0.04, -2.17, 48.34], [-2.5, -6.31, 48.36], [2.83, -7.27, 48.16], [-5.62, -5.2, 48.15], [-1.41, -1.47, 48.21], [-2.47, -8.36, 47.51], [-0.03, -3.48, 47.39], [-2.21, -10.55, 47.26], [-4.09, -3.0, 47.05], [0.64, -6.04, 46.88], [-3.79, -5.2, 46.81], [2.04, -8.07, 46.12], [-0.64, -8.35, 46.19], [-2.2, -2.26, 46.2], [-3.91, -7.31, 46.08], [0.59, -7.36, 45.92], [-2.13, -4.43, 45.57], [-1.05, -10.46, 45.37], [0.06, -4.47, 45.3], [-0.24, -2.24, 45.01], [-4.91, -4.77, 44.87], [-2.87, -9.27, 44.71], [-3.59, -7.82, 44.57], [0.55, -6.71, 44.41], [-3.55, -2.29, 44.3], [0.59, -1.18, 44.14], [-2.43, -11.72, 44.0], [1.92, -4.23, 43.84], [-2.75, -6.76, 43.7], [-3.06, -4.53, 43.4], [2.68, -6.53, 43.34], [-0.87, -4.57, 43.13], [1.03, -9.64, 42.79], [0.92, -1.69, 42.63], [-0.8, -6.74, 42.51], [2.26, -8.65, 42.52], [-0.41, -8.92, 42.58], [0.8, -3.8, 41.9], [-3.63, -2.96, 41.82], [1.1, -6.0, 41.66], [-3.12, -10.43, 41.42], [-3.0, -5.48, 41.26], [-0.5, -0.64, 41.19], [-1.6, -7.5, 40.5], [-4.28, -7.78, 40.56], [-1.22, -9.69, 40.57], [-0.62, -2.75, 40.45], [-3.04, -6.79, 40.29], [-5.76, -3.86, 39.95], [2.23, -5.9, 39.74], [-3.58, -3.91, 39.68], [0.73, -9.67, 39.39], [2.98, -8.2, 39.25], [0.41, -4.71, 39.08], [-0.3, -3.26, 38.94], [-3.09, -6.15, 38.78], [-2.57, -9.72, 38.67], [1.57, -8.61, 38.52], [0.86, -7.17, 38.37], [-1.72, -3.67, 38.21], [0.53, -2.2, 38.07], [-6.69, -3.97, 37.78], [-0.96, -5.97, 37.71], [-4.51, -4.01, 37.5], [-2.61, -9.08, 37.16], [1.89, -9.12, 37.01], [-4.43, -6.18, 36.88], [-1.37, -8.09, 36.9], [-4.05, -8.36, 36.95], [-2.84, -3.24, 36.27], [-2.66, -10.39, 36.2], [-2.53, -5.44, 36.03], [0.18, -5.91, 35.8], [0.35, -0.95, 35.66], [0.46, -8.1, 35.55], [-5.18, -6.94, 34.78], [-0.96, -3.28, 35.01], [2.08, -5.17, 34.96], [0.56, -10.14, 34.73], [0.25, -2.27, 34.72], [2.19, -7.35, 34.34], [-1.4, -5.37, 34.09], [-2.52, -11.35, 34.03], [-2.94, -9.15, 33.69], [-0.6, -7.79, 33.53], [-3.25, -4.2, 33.42], [-3.87, -2.72, 33.21], [0.16, -1.63, 33.22], [0.71, -5.26, 33.15], [-2.04, -8.15, 32.79], [-2.71, -6.67, 32.75], [-0.75, -11.0, 32.63], [1.6, -9.71, 32.24], [1.38, -7.45, 32.27], [-4.64, -5.71, 32.38], [3.51, -7.59, 31.86], [0.47, -4.67, 31.62], [-1.85, -8.66, 31.26], [-0.86, -1.77, 31.2], [1.71, -3.69, 31.32], [-0.99, -3.95, 31.59], [-1.76, -10.8, 30.56], [0.34, -6.07, 30.78], [-5.78, -4.93, 30.71]], "largest_force_eV_per_A": 0.067}, "notes_on_the_results": {"warnings": ["Li₃Sb's bare levels, and so the dipole, are those of its partly filled plane, and may be far from a real surface's. So may the line-up, where the crystals hardly bond.", "Y₂SiO₅'s bare levels, and so the dipole, are those of its partly filled plane, and may be far from a real surface's. So may the line-up, where the crystals hardly bond.", "The joined cell has rearranged, moving an atom of Li in Li₃Sb by 2.1 Å, and another search could end elsewhere."]}, "run_times": ["structure search with the learned potential PET-MAD and D3 (224 atoms): 774 s on 16 vCPUs (AMD EPYC).", "r²SCAN+rVV10 potentials and edges of a bulk crystal in our DFT code, 2 runs (4 to 32 atoms): 6 to 22 s each on 16 vCPUs (AMD EPYC, Intel Xeon).", "HSE06 band edges of a bulk crystal in our DFT code (4 atoms): 6 s on 16 vCPUs (AMD EPYC).", "HSE06 band edges of a bulk crystal in our DFT code (32 atoms): 7 s on 60 vCPUs (AMD EPYC).", "r²SCAN+rVV10 relaxation of a slab in our DFT code, 3 runs (96 to 224 atoms): 63 to 735 s each on 16 vCPUs (AMD EPYC, Intel Xeon).", "r²SCAN+rVV10 single point of a slab in our DFT code, 3 runs (96 to 224 atoms): 48 to 285 s each on 16 vCPUs (AMD EPYC, Intel Xeon)."]}